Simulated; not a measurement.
{"property": "nucleation of a metal on a surface: a small cluster", "metal": "Ta", "atoms": 2, "substrate": "bare wurtzite ZnO(10-10)", "series": ["Ta clusters on bare wurtzite ZnO(10-10), by the number of atoms", "Clusters of 2 atoms on bare wurtzite ZnO(10-10), by the metal", "Clusters of 2 Ta atoms, by the substrate"], "slab": "The slab was cut from the bulk crystal, with 4 bilayers, of which the lowest 2 are held. Its back is bare and relaxed. Its cell has 128 atoms.", "method": "Plane-wave PAW DFT, with a dipole correction, a 2×2 k-mesh shifted off Γ and 0.03 eV of Gaussian smearing, from which the energies are extrapolated to none. r²SCAN+rVV10 (cutoff 570 eV) chose the structures. PBEsol (510 eV) and rev-vdW-DF2 (510 eV) relaxed those again wherever they give a value, with no wider search. All are on r²SCAN+rVV10's lattice. HSE06+D3(BJ) (510 eV) gives single points on r²SCAN+rVV10's structures. In the DFT code each final energy had a search for lower electronic states with collinear spins, which doesn't try every magnetic order. There is no spin–orbit, zero-point or thermal term, and no vibrations were calculated. The free atom is in each method's lowest state, which needn't be the real atom's.", "search": "The learned potentials PET-MAD-S v1.6.0 and PET-OMat-S v1.0.0 (with D3) and a third one relaxed 486 random, grown and altered starts, some of them as deep as the lone adatom, and any that split or came within 4.3 Å of its periodic image was dropped. r²SCAN+rVV10 at 450 eV on a 1×1 k-mesh shifted off Γ began to relax 15 of their low structures, and went on with 2, of which 1 had the full settings. A potential also chose some of the relaxations' steps, but every structure here ends on DFT's own forces (at most 0.06 eV/Å, or 0.08 in the other relaxed methods). The lone adatom was relaxed from a structure that another search had found.", "definitions": "On the learned potentials most of this metal's clusters break bonds of this surface, so flat and heaped ones aren't compared. The energies are of the lowest structure that was met by relaxing clusters onto the surface, and include any reaction, so the binding against free atoms is only a lower bound. A positive binding is a gain.", "known_errors": "This method missed our own marks against measurements. In r²SCAN+rVV10, dimers' binding on metals had a median error of 47% (0.09 eV; always guessing the measured median gives 34%), too strong in 6 of 14, with the right sign in 10 of 11 changes over 0.1 eV. Lone atoms' binding, nearly all on metals, had a median error of 26% (0.53 eV; always guessing the measured median gives 15%), too strong in 21 of 26, with the right sign in 48 of 62 changes over 0.1 eV. Whether the flat cluster of six is the lower gave the observed wetting in 50 of 59 pairs, and wrongly said 'wets' in 9 and 'does not wet' in 0, while guessing that metals alone are wetted gets 50. No nitride, silica or passivated face was among these. A search of twice the effort from another seed, on 5 random pairs of this sort, ended over 0.1 eV lower for 3 of 10 structures and as much higher for 1 (by at most 0.6 eV, or 4% of that one's binding against free atoms).", "doubts": ["Some of these results are doubtful; see the notes after them."], "energies_eV": {"binding per atom, against lone adatoms": {"r²SCAN+rVV10": 0.05, "PBEsol": 0.05, "rev-vdW-DF2": -0.11, "HSE06+D3(BJ)": 0.16}, "energy per atom over the bulk metal": {"r²SCAN+rVV10": -0.4, "PBEsol": -0.57, "rev-vdW-DF2": -0.89}, "binding per atom, against free atoms": {"r²SCAN+rVV10": 8.7, "PBEsol": 9.5, "rev-vdW-DF2": 9.15, "HSE06+D3(BJ)": 8.31}}, "agreement_on_the_sign": {"binding per atom, against lone adatoms": "the methods disagree"}, "structures_in_r²SCAN+rVV10": {"surface_cell_ang": [[12.9, 0.0], [0.0, 10.39]], "lowest": {"shape": "a line", "distances_between_neighbours_ang": [3.23], "each_atom's_nearest_in_the_slab_ang": ["O 1.80, O 1.95", "O 1.85, O 1.88, O 1.93, O 2.00, O 2.09"], "heights_over_the_clean_slab's_highest_atom_but_H_ang": [0.59, -0.51], "slab_bonds_parted": {"O–Zn": 14}, "largest_move_of_a_slab_atom_but_H_ang": 3.78, "bader_charge_e": 5.03, "atoms'_Hirshfeld_moments_muB": [0.4, 0.0], "moment_of_the_cell_muB": 0.1, "highest_filled_and_lowest_empty_level_on_the_mesh_from_the_vacuum_eV": [-4.04, -3.97], "binding_within_the_cluster_lifted_off_and_frozen_eV": 1.53, "binding_of_that_frozen_cluster_to_the_slab_eV": 15.88, "distance_to_its_periodic_image_ang": 7.7, "atoms_from_its_middle_ang": ["Ta 0.49 1.44 0.55", "Ta -0.49 -1.44 -0.55"], "nearest_slab_atoms_ang": ["O -0.34 2.31 1.89", "O -2.02 -2.36 -0.07", "O 1.06 -2.48 -0.32", "O 0.02 -0.40 1.00", "O -0.63 0.46 -1.17", "O -0.55 -2.00 -2.57", "O 2.38 0.45 -0.91", "Zn 2.81 2.42 1.36", "Zn -0.24 3.50 -1.09", "Zn -2.24 1.70 -0.55", "Zn -1.46 3.79 1.23", "Zn 2.37 3.49 -0.93", "Zn 2.70 -1.49 -0.92", "Zn -3.75 -1.58 -0.86", "Zn 1.06 -4.38 -0.49"]}}, "states_in_HSE06+D3(BJ)": {"lowest": {"moment_of_the_cell_muB": 0.0, "highest_filled_and_lowest_empty_level_on_the_mesh_from_the_vacuum_eV": [-3.79, -3.61]}, "clean slab": {"band_edges_from_the_vacuum_on_a_2x2_mesh_through_Gamma_eV": [-6.7, -4.17]}}, "lone_adatom": {"binding_against_the_free_atom_eV": {"r²SCAN+rVV10": 8.66, "PBEsol": 9.45, "rev-vdW-DF2": 9.26, "HSE06+D3(BJ)": 8.16}, "in_r²SCAN+rVV10": {"each_atom's_nearest_in_the_slab_ang": ["O 1.84, O 1.87, O 1.89, O 2.09"], "heights_over_the_clean_slab's_highest_atom_but_H_ang": [-0.58], "slab_bonds_parted": {"O–Zn": 8}, "largest_move_of_a_slab_atom_but_H_ang": 3.11, "bader_charge_e": 2.6, "atoms'_Hirshfeld_moments_muB": [0.0], "moment_of_the_cell_muB": 0.0, "work_function_eV": 3.82}}, "free_atom's_unpaired_electrons": {"r²SCAN+rVV10": 3.0, "PBEsol": 3.0, "rev-vdW-DF2": 3.0, "HSE06+D3(BJ)": 3.0}, "bulk_metal_cohesive_energy_eV": {"r²SCAN+rVV10": 8.3, "PBEsol": 8.93, "rev-vdW-DF2": 8.26}, "clean_slab_in_r²SCAN+rVV10": {"band_edges_from_the_vacuum_on_a_2x2_mesh_through_Gamma_eV": [-5.91, -4.65]}, "notes_on_the_results": {"doubts": ["Under the lone adatom, a slab atom over 4.5 Å away moved by 2.9 Å, so its energy may include a change of the surface itself.", "On the learned potentials, bonds of the slab parted under 59% of the clusters of four that were let down on it. Such structures are many, so a lower one may well have been missed, for the lone adatom too.", "The program questioned the state or energy of the lone adatom in HSE06+D3(BJ) (gap_may_close) and the lowest cluster in HSE06+D3(BJ) (gap_may_close)."]}, "run_times": ["relaxations with a learned potential, and not DFT, 3 runs (129 to 130 atoms): 5 to 10 s each on one shared H100.", "search for a cluster's structures on the learned potential PET-MAD-S v1.6.0, 2 runs (129 to 130 atoms): 590 to 1,211 s each on 8 vCPUs (AMD EPYC).", "search for a cluster's structures on the learned potential PET-OMat-S v1.0.0, 2 runs (129 to 130 atoms): 800 to 1,100 s each on 8 vCPUs (AMD EPYC).", "r²SCAN+rVV10 points of a first look at a cluster, in the DFT code, 12 runs (129 to 130 atoms): 265 to 1,204 s each on 8 vCPUs (AMD EPYC, AMD EPYC 9755, Intel Xeon).", "r²SCAN+rVV10 points of a first look at a cluster (first steps chosen on PET-MAD-S v1.6.0, corrected to them), in the DFT code, 2 runs (129 to 130 atoms): 232 to 724 s each on 8 vCPUs (AMD EPYC).", "r²SCAN+rVV10 points of a first look at a cluster (first steps chosen on PET-OMat-S v1.0.0, corrected to them), in the DFT code, 2 runs (129 to 130 atoms): 301 to 369 s each on 8 vCPUs (AMD EPYC, AMD EPYC 9755).", "r²SCAN+rVV10 points that relax a cluster (first steps chosen on PET-OMat-S v1.0.0, corrected to them), in the DFT code (130 atoms): 323 s on 8 vCPUs (AMD EPYC 9755).", "r²SCAN+rVV10 points that relax a cluster (first steps chosen on PET-MAD-S v1.6.0, corrected to them), in the DFT code, 2 runs (129 to 130 atoms): 200 to 650 s each on 8 vCPUs (AMD EPYC 9755).", "r²SCAN+rVV10 points that relax a cluster, with the search for lower states (first steps chosen on PET-OMat-S v1.0.0, corrected to them), in the DFT code (130 atoms): 4,744 s on 16 vCPUs (Intel Xeon).", "search for a cluster's structures at the lone adatom's depth, on the learned potential PET-MAD-S v1.6.0, 2 runs (130 atoms): 373 to 449 s each on 16 vCPUs (AMD EPYC).", "search for a cluster's structures at the lone adatom's depth, on the learned potential PET-OMat-S v1.0.0, 2 runs (130 atoms): 212 to 301 s each on 16 vCPUs (AMD EPYC, Intel Xeon).", "r²SCAN+rVV10 points of a first look at a cluster (first steps chosen on PET-MAD-S v1.6.0, corrected to them), in the DFT code, 3 runs (130 atoms): 26 to 53 s each on one H100.", "r²SCAN+rVV10 points of a first look at a cluster (first steps chosen on PET-OMat-S v1.0.0, corrected to them), in the DFT code, 4 runs (130 atoms): 22 to 28 s each on one H100.", "PBEsol points that relax a cluster, with the search for lower states (first steps chosen on PET-OMat-S v1.0.0, corrected to them), in the DFT code (130 atoms): 490 s on 16 vCPUs (Intel Xeon 6975P-C).", "rev-vdW-DF2 points that relax a cluster, with the search for lower states (first steps chosen on PET-OMat-S v1.0.0, corrected to them), in the DFT code (130 atoms): 669 s on 16 vCPUs (Intel Xeon).", "HSE06+D3(BJ) single point of a cluster on its slab, with the search for lower states, in the DFT code, 2 runs (129 to 130 atoms): 1,651 to 3,395 s each on 32 vCPUs (AMD EPYC, AMD EPYC 9755).", "r²SCAN+rVV10 single points of a cluster lifted off its slab, with the search for lower states, in the DFT code (2 atoms): 683 s on 8 vCPUs (AMD EPYC 9755).", "r²SCAN+rVV10 relaxation of a clean slab (128 atoms): 218 s on 16 vCPUs (AMD EPYC).", "test of whether clusters break a slab's bonds, on the learned potential PET-MAD-S v1.6.0 (132 atoms): 293 s on 4 vCPUs (AMD EPYC).", "test of whether clusters break a slab's bonds, on the learned potential PET-OMat-S v1.0.0 (132 atoms): 232 s on 4 vCPUs (AMD EPYC).", "drawing of a cluster's random starts, 5 runs (129 to 131 atoms): 3 to 5 s each on 4 vCPUs (AMD EPYC, Intel Xeon).", "r²SCAN+rVV10 points that relax a cluster, with the search for lower states (first steps chosen on PET-MAD-S v1.6.0, corrected to them), in the DFT code (129 atoms): 373 s on 16 vCPUs (AMD EPYC).", "PBEsol relaxation of a clean slab, 2 runs (128 atoms): 20 to 244 s each on 16 vCPUs (AMD EPYC).", "PBEsol points that relax a cluster, with the search for lower states (first steps chosen on PET-MAD-S v1.6.0, corrected to them), in the DFT code (129 atoms): 540 s on 16 vCPUs (Intel Xeon 6975P-C).", "rev-vdW-DF2 relaxation of a clean slab, 2 runs (128 atoms): 34 to 273 s each on 16 vCPUs (AMD EPYC).", "rev-vdW-DF2 points that relax a cluster, with the search for lower states (first steps chosen on PET-MAD-S v1.6.0, corrected to them), in the DFT code (129 atoms): 1,147 s on 16 vCPUs (AMD EPYC 9755).", "r²SCAN+rVV10 points that relax a cluster, with the search for lower states, in the DFT code (129 atoms): 28 s on one H100.", "PBEsol points that relax a cluster, with the search for lower states, in the DFT code (129 atoms): 40 s on one H100.", "rev-vdW-DF2 points that relax a cluster, with the search for lower states, in the DFT code (129 atoms): 30 s on one H100.", "HSE06+D3(BJ) single point of a cluster on its slab, with the search for lower states, in the DFT code (129 atoms): 89 s on one H100.", "r²SCAN+rVV10 single point of a clean slab, with the search for lower states, in the DFT code (128 atoms): 152 s on 16 vCPUs (AMD EPYC).", "r²SCAN+rVV10 states of a free atom in the DFT code (1 atoms): 64 s on 8 vCPUs (AMD EPYC).", "r²SCAN+rVV10 relaxation of a bulk metal in the DFT code (1 atoms): 18 s on 8 vCPUs (AMD EPYC).", "r²SCAN+rVV10 single point of a clean slab, for its band edges, in the DFT code (128 atoms): 11 s on one H200.", "PBEsol single point of a clean slab, with the search for lower states, in the DFT code (128 atoms): 90 s on 16 vCPUs (AMD EPYC).", "PBEsol states of a free atom in the DFT code (1 atoms): 22 s on 8 vCPUs (AMD EPYC).", "PBEsol relaxation of a bulk metal in the DFT code (1 atoms): 12 s on 8 vCPUs (AMD EPYC).", "rev-vdW-DF2 single point of a clean slab, with the search for lower states, in the DFT code (128 atoms): 140 s on 16 vCPUs (AMD EPYC).", "rev-vdW-DF2 states of a free atom in the DFT code (1 atoms): 44 s on 8 vCPUs (AMD EPYC).", "rev-vdW-DF2 relaxation of a bulk metal in the DFT code (1 atoms): 13 s on 8 vCPUs (AMD EPYC).", "HSE06+D3(BJ) single point of a clean slab, with the search for lower states, in the DFT code (128 atoms): 55 s on one H200.", "HSE06+D3(BJ) states of a free atom in the DFT code (1 atoms): 63 s on 8 vCPUs (AMD EPYC).", "HSE06+D3(BJ) single point of a clean slab, for its band edges, in the DFT code (128 atoms): 12 s on one H200."]}